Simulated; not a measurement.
{"material": "Fddd Sc₂Se₃(001) on P4₂/nmc Zn₃P₂(100)", "family": "junctions of semiconductors and insulators", "design": {"substrate": "Zn3P2", "film": "Sc2Se3", "fit": 1}, "method": "One abrupt interface between two stoichiometric slabs in vacuum, at 0 K, with the film strained to the substrate. Indices are on the axes of each space group's standard setting. Each crystal was relaxed beforehand in r²SCAN+rVV10 in VASP. The learned potential PET-MAD ranked its faces and endings, and with D3 chose the arrangement, and but for magnetic metals and some other magnets set the film's thinning and inner displacements and each slab's far face, which DFT holds as they are. r²SCAN+rVV10 in our DFT code (PAW, 480 eV, dipole correction) relaxed up to 6 Å on each side of the interface, and the same atoms of each slab alone, for up to three pairs of endings. The values are those of the pair with the highest work of separation less the cost of its two cuts, which is the potential's less what the bare slabs gain in DFT. Band edges are those of the unstrained bulk crystals in HSE06, plus any spin–orbit shift from r²SCAN in VASP, lined up by the atoms' potentials in each slab's middle, and followed to the interface along any field there.", "check_against_measurements": {"summary": "The valence offsets were compared with published measurements on 103 pairs, whatever face was measured, and the conduction offsets on 40, many of them derived from measured gaps. They were 0.91 and 0.93 eV off (root mean square). Half of the valence offsets were within 0.38 eV, but 19 missed by over 1 eV, and the worst by 3.9 eV. Sorted afterwards, those with a face that is said to be made neutral by a partly filled plane, or with a warning of a field, did no better than predicting no change, and those with a gap of over 6 eV were about 1.2 eV off. The work and the dipole are unchecked. About a fifth of the library was added after this comparison: most of its magnets, ordered alloys and semimetals, every crystal of over 24 atoms, and those with Pr, Nd or a noble gas.", "properties": {"valence offset": {"bar": "missed, with a mean error in a change of 0.92 eV, against a bar of 0.35 and 1.76 for predicting no change", "least_change_taken_as_resolved": "0.95 eV"}, "conduction offset": {"bar": "missed, with a mean error in a change of 0.70 eV, against a bar of 0.35 and 1.42 for predicting no change", "least_change_taken_as_resolved": "0.95 eV"}}}, "known_limit": "Our DFT code often warns that a k-mesh, which is shifted off Γ, lacks the crystal's symmetry. For 107 bulk crystals with that warning, the HSE06 gaps were within 0.1 eV of VASP's. Its effect on the slabs is untested.", "warnings": ["Only those faces of Zn₃P₂ that have small cells were tried, so it may have one of lower energy.", "Nothing tests how far the two crystals would react in time, or whether this interface could be grown. Other faces, endings or oxygen contents can give very different values."], "caution": "Some of these results are doubtful; see the notes after them.", "substrate": {"formula": "Zn3P2", "space_group": "P4_2/nmc", "lattice_lengths_A": [7.996, 7.996, 11.306], "face": "(100)", "cells_in_the_ending": 1, "outer_planes_before_relaxing": "Zn₄P₄, Zn₂ at 0.5 Å, Zn₆P₄ at 2.3 Å", "on_the_relaxed_bare_face": "each element's outermost atom lies at a depth of 0.0 Å for P and 0.2 Å for Zn", "hse06_gap_eV": 1.17, "r2scan_rvv10_gap_without_spin_orbit_coupling_eV": 0.67, "spin_orbit_coupling_included": true, "bare_ionisation_energy_eV": 5.2, "bare_electron_affinity_eV": 4.03}, "film": {"formula": "Sc2Se3", "space_group": "Fddd", "lattice_lengths_A": [7.689, 10.84, 23.003], "face": "(001)", "cells_in_the_ending": 1, "outer_planes_before_relaxing": "ScSe₂, Sc₂Se₂ at 1.9 Å", "on_the_relaxed_bare_face": "each element's outermost atom lies at a depth of 0.0 Å for Se and 0.3 Å for Sc", "note": "The lattice lengths are the unstrained crystal's, and the bare levels the strained film's.", "hse06_gap_eV": 1.25, "r2scan_rvv10_gap_without_spin_orbit_coupling_eV": 0.9, "spin_orbit_coupling_included": true, "bare_ionisation_energy_eV": 5.57, "bare_electron_affinity_eV": 4.32}, "fit": "2 cells of Sc₂Se₃(001) on 1 of Zn₃P₂(100), with [100] along [010], in 90.4 Å² and 200 atoms; the film is strained by +4.3% and +4.0% in the plane and −1.7% along its normal", "values": {"valence_offset_eV": -0.81, "conduction_offset_eV": -0.73, "work_of_separation_J_per_m2": 1.2, "shortest_distance_across_A": 2.44, "interface_dipole_eV": -0.44, "alignment": "staggered (type II), with the lower conduction edge in Sc₂Se₃ and the higher valence edge in Zn₃P₂"}, "standard_errors": {"work_of_separation_J_per_m2": 0.02, "valence_offset_eV": 0.21, "conduction_offset_eV": 0.21, "interface_dipole_eV": 0.2, "shortest_distance_across_A": 0.02}, "definitions": {"valence_offset_eV": "The film's valence edge less the substrate's.", "conduction_offset_eV": "The film's conduction edge less the substrate's.", "work_of_separation_J_per_m2": "The energy to part the interface into two relaxed slabs, with the film still strained.", "shortest_distance_across_A": "The shortest distance between an atom of the substrate and one of the film.", "interface_dipole_eV": "How far joining raises the film's levels against the substrate's, from where a common vacuum level puts them.", "standard_errors": "Rough allowances for tied endings, a field in a slab, charge in r²SCAN's bands or a semimetal's gap on the k-mesh. They aren't statistical, and leave out the method's own error."}, "search": ["the learned potential PET-MAD, with D3's dispersion, relaxed 30 placings of 3 pairs of endings, and has a work of separation of 1.30 J/m² for this one", "Zn₃P₂ ends, before relaxing and in one cell of its face, in Zn₄P₄, Zn₂ at 0.5 Å, Zn₆P₄ at 2.3 Å", "Sc₂Se₃ ends, before relaxing and in one cell of its face, in ScSe₂, Sc₂Se₂ at 1.9 Å"], "other_endings": ["in the same DFT with Zn₃P₂ ending in Zn₆P₄, Zn₄P₄ at 1.9 Å, Zn₂ at 2.3 Å, which ranks 0.03 J/m² behind: valence offset −0.92 eV, conduction offset −0.84 eV, dipole −0.48 eV and work of separation 1.17 J/m², with a bare ionisation energy of 5.13 eV for Zn₃P₂ and Se–Zn nearest across (its joined cell's furthest atom, of Zn, moved 0.54 Å; less sure, for charge in r²SCAN's own bands)", "in the same DFT with Zn₃P₂ ending in Zn₃P₂, Zn₆P₄ at 2.0 Å (the cut goes through a plane of Zn₆P₄, and leaves it partly filled, with Zn₃P₂), which ranks 0.49 J/m² behind: valence offset −0.44 eV, conduction offset −0.37 eV, dipole −0.24 eV and work of separation 0.67 J/m², with a bare ionisation energy of 5.37 eV for Zn₃P₂ and Se–Zn nearest across (its joined cell's furthest atom, of Zn, moved 0.51 Å)", "another pair of endings ties with the first, in this ranking or in the potential's alone, so its values could have come first"], "bonding": "shortest distance across 2.44 Å (Se–Zn, the film's atom first); contacts within 1.17 times their covalent radii and 0.7 Å of both atoms' shortest: Se–Zn 5.5 per nm² at 2.44–2.71 Å, Sc–P 4.4 per nm² at 2.72–2.84 Å, Sc–Zn 2.2 per nm² at 2.77–2.88 Å", "structure": {"cell_A": [[7.996, 0.0, 0.0], [0.0, 11.306, 0.0], [0.0, 0.0, 60.48]], "symbols": "Zn Zn Zn Zn Zn Zn P P P P Zn Zn P P Zn Zn P P Zn Zn Zn Zn Zn Zn Zn Zn P P P P Zn Zn P P Zn Zn P P Zn Zn Zn Zn Zn Zn Zn Zn P P P P Zn Zn P P Zn Zn P P Zn Zn Zn Zn Zn Zn Zn Zn P P P P Zn Zn P P Zn Zn P P Zn Zn Zn Zn Zn Zn Zn Zn P P P P Zn Zn P P Zn Zn P P Zn Zn Zn Zn Zn Zn Zn Zn P P P P Zn Zn P P Zn Zn P P Zn Zn Sc Se Se Sc Se Se Sc Se Se Sc Sc Se Se Sc Se Se Sc Se Se Sc Sc Se Se Sc Se Se Sc Se Se Sc Sc Se Se Sc Se Se Sc Se Se Sc Sc Se Se Sc Se Se Sc Se Se Sc Sc Se Se Sc Se Se Sc Se Se Sc Sc Se Se Sc Se Se Sc Se Se Sc Sc Se Se Sc Se Se Sc Se Se Sc", "substrate_atoms": 120, "positions_from_the_learned_potential_A": [[2.53, 4.13, 8.6], [5.47, 4.11, 8.6], [6.01, 7.54, 8.33], [1.99, 7.54, 8.33], [6.55, 1.63, 8.66], [1.49, 1.64, 8.64], [0.0, 3.18, 7.85], [8.0, 8.48, 7.9], [4.0, 8.45, 7.92], [3.99, 2.56, 7.8], [0.0, 10.11, 9.51], [3.99, 10.13, 9.44], [2.01, 5.75, 10.1], [5.99, 5.75, 10.09], [0.01, 4.2, 10.05], [4.01, 1.66, 10.02], [2.01, 11.27, 10.1], [5.98, 11.27, 10.1], [0.0, 7.16, 10.11], [4.0, 7.2, 10.16], [1.73, 1.33, 12.08], [6.27, 1.33, 12.08], [6.0, 9.63, 12.11], [2.0, 9.63, 12.11], [5.7, 4.45, 12.07], [2.3, 4.46, 12.07], [4.0, 2.83, 12.03], [4.0, 8.49, 12.1], [0.0, 8.5, 12.06], [8.0, 2.92, 12.02], [4.0, 6.86, 13.79], [0.0, 6.96, 13.79], [2.03, 0.0, 14.02], [5.97, 0.0, 14.02], [4.0, 1.66, 14.02], [0.0, 4.0, 14.08], [1.97, 5.65, 14.08], [6.03, 5.65, 14.08], [4.0, 10.0, 14.31], [0.0, 10.1, 14.31], [2.26, 4.35, 16.05], [5.74, 4.35, 16.05], [6.02, 7.31, 16.05], [1.97, 7.31, 16.05], [6.26, 1.21, 16.05], [1.74, 1.21, 16.05], [0.0, 2.79, 16.05], [0.0, 8.52, 16.05], [4.0, 8.43, 16.05], [4.0, 2.77, 16.05], [0.0, 10.1, 17.79], [4.0, 10.0, 17.79], [1.97, 5.65, 18.02], [6.03, 5.65, 18.02], [0.0, 4.0, 18.02], [4.0, 1.66, 18.07], [2.03, 0.0, 18.08], [5.97, 0.0, 18.08], [0.0, 6.96, 18.31], [4.0, 6.86, 18.31], [1.74, 1.31, 20.05], [6.26, 1.31, 20.05], [5.97, 9.65, 20.05], [2.02, 9.65, 20.05], [5.74, 4.45, 20.05], [2.26, 4.45, 20.05], [4.0, 2.86, 20.05], [4.0, 8.44, 20.05], [0.0, 8.53, 20.05], [0.0, 2.88, 20.05], [4.0, 6.86, 21.79], [0.0, 6.96, 21.79], [2.03, 0.0, 22.02], [5.97, 0.0, 22.02], [4.0, 1.66, 22.02], [0.0, 4.0, 22.07], [1.97, 5.65, 22.08], [6.03, 5.65, 22.08], [4.0, 10.0, 22.31], [0.0, 10.1, 22.31], [2.26, 4.35, 24.05], [5.74, 4.35, 24.05], [6.02, 7.31, 24.05], [1.97, 7.31, 24.05], [6.26, 1.21, 24.05], [1.74, 1.21, 24.05], [0.0, 2.79, 24.05], [0.0, 8.52, 24.05], [4.0, 8.43, 24.05], [4.0, 2.77, 24.05], [7.99, 10.08, 25.83], [4.0, 10.03, 25.77], [1.98, 5.62, 26.0], [6.01, 5.62, 26.0], [0.01, 3.94, 26.07], [3.98, 1.65, 26.08], [2.02, 0.02, 26.05], [5.97, 0.03, 26.05], [7.99, 6.87, 26.22], [4.0, 6.87, 26.23], [1.74, 1.34, 28.04], [6.22, 1.36, 28.03], [5.97, 9.75, 28.02], [2.02, 9.73, 28.04], [5.71, 4.48, 28.11], [2.28, 4.48, 28.11], [3.99, 2.83, 28.08], [4.0, 8.53, 27.9], [7.99, 8.5, 27.92], [8.0, 2.89, 28.13], [4.0, 6.82, 29.42], [7.98, 6.97, 29.83], [1.97, 11.29, 30.02], [6.0, 0.01, 30.01], [3.96, 1.57, 30.05], [0.01, 4.18, 30.1], [2.0, 5.7, 30.08], [5.98, 5.68, 30.09], [4.0, 10.02, 30.22], [7.98, 9.91, 29.81], [1.98, 2.84, 52.32], [1.99, 5.42, 52.68], [1.96, 0.25, 52.67], [7.97, 5.66, 50.89], [7.97, 2.81, 50.73], [3.98, 2.86, 50.73], [3.98, 5.66, 50.87], [2.04, 0.11, 48.97], [1.92, 5.56, 48.97], [1.98, 2.83, 48.85], [3.98, 0.01, 47.02], [3.91, 2.76, 46.99], [0.04, 2.91, 46.99], [5.98, 2.83, 45.21], [1.91, 5.66, 45.15], [2.05, 0.01, 45.15], [1.98, 2.83, 45.1], [7.91, 2.91, 43.32], [4.04, 2.76, 43.32], [3.98, 0.01, 43.28], [1.98, 8.49, 41.37], [2.04, 11.24, 41.34], [1.91, 5.74, 41.34], [7.97, 0.01, 39.55], [4.05, 2.83, 39.5], [7.91, 2.84, 39.5], [3.98, 0.01, 39.45], [2.04, 5.74, 37.66], [1.91, 11.24, 37.66], [1.98, 8.49, 37.63], [7.97, 11.3, 35.75], [7.93, 2.74, 35.73], [4.03, 2.93, 35.72], [1.99, 2.87, 33.95], [1.92, 0.04, 33.87], [2.05, 5.63, 33.85], [5.98, 2.9, 33.89], [3.96, 2.84, 32.11], [0.01, 2.79, 32.11], [7.98, 0.14, 32.08], [5.98, 8.49, 52.32], [5.99, 11.07, 52.68], [5.96, 5.91, 52.67], [3.98, 0.01, 50.89], [3.97, 8.46, 50.73], [7.98, 8.51, 50.73], [7.98, 0.01, 50.87], [6.04, 5.76, 48.97], [5.92, 11.22, 48.97], [5.98, 8.49, 48.85], [7.98, 5.66, 47.02], [7.91, 8.41, 46.99], [4.04, 8.56, 46.99], [1.98, 8.49, 45.21], [5.91, 0.01, 45.15], [6.05, 5.66, 45.15], [5.98, 8.49, 45.1], [3.91, 8.57, 43.32], [0.05, 8.41, 43.32], [7.98, 5.66, 43.28], [5.98, 2.84, 41.37], [6.04, 5.59, 41.34], [5.91, 0.08, 41.34], [3.98, 5.66, 39.55], [0.05, 8.49, 39.5], [3.91, 8.49, 39.5], [7.98, 5.66, 39.45], [6.04, 0.09, 37.66], [5.91, 5.58, 37.66], [5.98, 2.83, 37.63], [3.98, 5.67, 35.73], [3.93, 8.41, 35.66], [0.04, 8.56, 35.65], [5.98, 8.51, 33.87], [5.91, 5.69, 33.86], [6.04, 11.29, 33.86], [1.99, 8.48, 33.81], [7.97, 8.59, 31.98], [4.01, 8.34, 32.01], [3.98, 5.53, 31.95]], "relaxed_positions_A": [[2.53, 4.13, 8.6], [5.47, 4.11, 8.6], [6.01, 7.54, 8.33], [1.99, 7.54, 8.33], [6.55, 1.63, 8.66], [1.49, 1.64, 8.64], [0.0, 3.18, 7.85], [8.0, 8.48, 7.9], [4.0, 8.45, 7.92], [3.99, 2.56, 7.8], [0.0, 10.11, 9.51], [3.99, 10.13, 9.44], [2.01, 5.75, 10.1], [5.99, 5.75, 10.09], [0.01, 4.2, 10.05], [4.01, 1.66, 10.02], [2.01, 11.27, 10.1], [5.98, 11.27, 10.1], [0.0, 7.16, 10.11], [4.0, 7.2, 10.16], [1.73, 1.33, 12.08], [6.27, 1.33, 12.08], [6.0, 9.63, 12.11], [2.0, 9.63, 12.11], [5.7, 4.45, 12.07], [2.3, 4.46, 12.07], [4.0, 2.83, 12.03], [4.0, 8.49, 12.1], [0.0, 8.5, 12.06], [8.0, 2.92, 12.02], [4.0, 6.86, 13.79], [0.0, 6.96, 13.79], [2.03, 0.0, 14.02], [5.97, 0.0, 14.02], [4.0, 1.66, 14.02], [0.0, 4.0, 14.08], [1.97, 5.65, 14.08], [6.03, 5.65, 14.08], [4.0, 10.0, 14.31], [0.0, 10.1, 14.31], [2.26, 4.35, 16.05], [5.74, 4.35, 16.05], [6.02, 7.31, 16.05], [1.97, 7.31, 16.05], [6.26, 1.21, 16.05], [1.74, 1.21, 16.05], [0.0, 2.79, 16.05], [0.0, 8.52, 16.05], [4.0, 8.43, 16.05], [4.0, 2.77, 16.05], [0.0, 10.1, 17.79], [4.0, 10.0, 17.79], [1.97, 5.65, 18.02], [6.03, 5.65, 18.02], [0.0, 4.0, 18.02], [4.0, 1.66, 18.07], [2.03, 0.0, 18.08], [5.97, 0.0, 18.08], [0.0, 6.96, 18.31], [4.0, 6.86, 18.31], [1.74, 1.31, 20.05], [6.26, 1.31, 20.05], [5.97, 9.65, 20.05], [2.02, 9.65, 20.05], [5.74, 4.45, 20.05], [2.26, 4.45, 20.05], [4.0, 2.86, 20.05], [4.0, 8.44, 20.05], [0.0, 8.53, 20.05], [0.0, 2.88, 20.05], [4.0, 6.86, 21.79], [0.0, 6.96, 21.79], [2.03, 0.0, 22.02], [5.97, 0.0, 22.02], [4.0, 1.66, 22.02], [0.0, 4.0, 22.07], [1.97, 5.65, 22.08], [6.03, 5.65, 22.08], [4.0, 10.0, 22.31], [0.0, 10.1, 22.31], [2.26, 4.35, 24.05], [5.74, 4.35, 24.05], [6.02, 7.31, 24.05], [1.97, 7.31, 24.05], [6.26, 1.21, 24.05], [1.74, 1.21, 24.05], [0.0, 2.79, 24.05], [0.0, 8.52, 24.05], [4.0, 8.43, 24.05], [4.0, 2.77, 24.05], [7.99, 10.09, 25.79], [4.0, 10.05, 25.75], [2.0, 5.62, 26.02], [5.99, 5.61, 26.02], [0.0, 3.95, 26.06], [3.99, 1.67, 26.09], [2.01, 0.03, 26.06], [5.98, 0.04, 26.06], [7.99, 6.85, 26.22], [4.0, 6.9, 26.23], [1.75, 1.33, 28.06], [6.23, 1.35, 28.06], [5.98, 9.74, 28.02], [2.0, 9.72, 28.03], [5.71, 4.46, 28.13], [2.29, 4.48, 28.13], [3.99, 2.81, 28.11], [3.99, 8.55, 27.94], [7.99, 8.46, 27.95], [8.0, 2.9, 28.12], [4.01, 6.79, 29.39], [7.98, 6.96, 29.87], [1.96, 11.28, 30.05], [6.02, -0.01, 30.04], [3.97, 1.54, 30.08], [0.02, 4.17, 30.09], [2.01, 5.7, 30.12], [5.97, 5.67, 30.12], [4.0, 10.01, 30.21], [7.98, 9.88, 29.82], [1.98, 2.84, 52.35], [2.0, 5.42, 52.71], [1.97, 0.26, 52.71], [7.98, 5.67, 50.93], [7.97, 2.81, 50.77], [3.99, 2.86, 50.77], [3.98, 5.67, 50.9], [2.04, 0.11, 49.0], [1.93, 5.57, 49.0], [1.99, 2.84, 48.88], [3.99, 0.01, 47.05], [3.92, 2.76, 47.02], [0.05, 2.92, 47.02], [5.98, 2.84, 45.24], [1.92, 5.67, 45.19], [2.05, 0.01, 45.19], [1.98, 2.84, 45.13], [7.91, 2.92, 43.35], [4.05, 2.77, 43.35], [3.99, 0.01, 43.31], [1.99, 8.5, 41.4], [2.05, 11.25, 41.37], [1.92, 5.74, 41.37], [7.98, 0.01, 39.58], [4.05, 2.84, 39.53], [7.92, 2.84, 39.53], [3.99, 0.01, 39.48], [2.05, 5.74, 37.7], [1.92, 11.24, 37.7], [1.99, 8.49, 37.66], [7.98, 11.31, 35.77], [7.94, 2.74, 35.76], [4.04, 2.94, 35.76], [1.99, 2.87, 33.98], [1.93, 0.05, 33.9], [2.06, 5.64, 33.89], [5.99, 2.89, 33.91], [3.96, 2.85, 32.14], [0.02, 2.81, 32.13], [7.99, 0.16, 32.08], [5.98, 8.5, 52.35], [6.0, 11.08, 52.71], [5.97, 5.91, 52.71], [3.98, 0.02, 50.93], [3.98, 8.47, 50.77], [7.99, 8.52, 50.77], [7.98, 0.02, 50.9], [6.04, 5.76, 49.0], [5.93, 11.22, 49.0], [5.98, 8.49, 48.88], [7.98, 5.66, 47.05], [7.92, 8.42, 47.02], [4.05, 8.57, 47.02], [1.99, 8.49, 45.24], [5.92, 0.01, 45.19], [6.05, 5.66, 45.19], [5.98, 8.49, 45.13], [3.92, 8.57, 43.35], [0.05, 8.42, 43.35], [7.98, 5.67, 43.31], [5.99, 2.84, 41.4], [6.05, 5.59, 41.37], [5.92, 0.09, 41.37], [3.98, 5.67, 39.58], [0.06, 8.49, 39.53], [3.92, 8.49, 39.53], [7.98, 5.67, 39.48], [6.05, 0.09, 37.7], [5.92, 5.59, 37.7], [5.99, 2.84, 37.66], [3.99, 5.68, 35.75], [3.93, 8.41, 35.71], [0.05, 8.58, 35.69], [5.98, 8.51, 33.9], [5.92, 5.69, 33.89], [6.05, 11.3, 33.89], [2.0, 8.49, 33.84], [7.97, 8.59, 32.02], [4.01, 8.37, 32.05], [3.99, 5.54, 31.98]], "largest_force_eV_per_A": 0.037}, "notes_on_the_results": {"warnings": ["In r²SCAN's narrower gaps the two crystals' bands overlap, so charge that passes between them may make the offsets too small."]}, "run_times": ["structure search with the learned potential PET-MAD and D3 (200 atoms): 408 s on 16 vCPUs (AMD EPYC).", "r²SCAN+rVV10 potentials and edges of a bulk crystal in our DFT code, 2 runs (20 to 40 atoms): 9 to 21 s each on 16 vCPUs (AMD EPYC).", "HSE06 band edges of a bulk crystal in our DFT code, 2 runs (20 to 40 atoms): 12 to 35 s each on 60 vCPUs (AMD EPYC).", "r²SCAN+rVV10 relaxation of a slab in our DFT code, 7 runs (80 to 200 atoms): 110 to 742 s each on 16 vCPUs (AMD EPYC, Intel Xeon).", "r²SCAN+rVV10 single point of a slab in our DFT code, 7 runs (80 to 200 atoms): 82 to 624 s each on 16 vCPUs (AMD EPYC, Intel Xeon)."]}